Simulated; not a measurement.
{"reaction": "W(OH)3Cl2 + H2O → W(OH)4Cl + HCl", "what": "Protolysis in the gas: the OH of H2O takes the place of Cl on W, and that leaves with its H.", "about": "One reaction of two uncharged molecules in the gas. The first is a precursor for atomic layer or chemical vapour deposition, a fragment of one or the product of its earlier exchanges, and the other a co-reactant, etchant, by-product or radical that it may meet. Such reactions run where doses overlap, and are only analogues of those on a surface. The reaction was listed by rule, so the same pair may react faster in another way, and its molecules may never have been made. Each is taken as a monomer, though some, such as BH3 and many of Al's, dimerise. Formulas show which atoms are joined, and no multiple bonds.", "method": {"program": "PySCF 2.15.1, in Gaussian basis sets with density fitting. Elements beyond Kr have scalar-relativistic core potentials, and lighter ones no relativity.", "search": "The learned potential OrbMol-v2 searched each molecule's shapes, conformers and spins. It sought the path from random guesses with the bonds half made, and by drawing the free molecules together, and followed each saddle down on both sides. Isomers of one complex are taken to interconvert freely.", "structures": "The lowest few forms of each molecule and the lowest path's saddles were relaxed in ωB97X-D3(BJ), in def2-TZVP with def2-SVP on C and H. So were that path's intermediates, and the reactants' complex and the deepest one where the potential binds them by over 34 kJ/mol, in one whole spin. That functional also gave the harmonic vibrations (by finite differences), the dipoles, the Mayer bond orders and the Hirshfeld charges, whose free atoms are spherical, spin-restricted Hartree–Fock ones.", "energies": "Single points on those structures in def2-TZVPD, with no counterpoise correction. ωB97M-V is the main method, and each molecule has the spin that is lowest in it. Open shells are unrestricted, and so is a singlet saddle, pair's complex or molecule with a partly filled d shell, where ωB97X-D3(BJ) finds that lower. Those states were tested for stability only in that functional, from which the others start. The d⁰ molecules of Cr, Ru and Os were tested too, unless a doubt says otherwise, but are taken as open shells only where all four functionals prefer that by 8 kJ/mol or more, since exact exchange favours it. Other singlet molecules are restricted and untested. r²SCAN has no exact exchange, and usually puts barriers too low. Spin–orbit coupling is left out, but for the levels of free O, OH and halogen atoms, which are from separate first-order PBE0 runs in our DFT code.", "CCSD(T)": "On restricted Hartree–Fock orbitals with a frozen core, in def2-TZVPP, plus MP2's change on going to def2-QZVPP. It isn't extrapolated to a complete basis. Transition metals' outer s and p shells, and the d shells of Ga to Br and In to I, are correlated in these valence bases with no counterpoise correction, which overbinds their saddles and complexes (by up to 26 kJ/mol, or 39%, in a few tests in MP2).", "thermal_terms": "Ideal gases at 1 bar, of rigid rotors with unscaled harmonic vibrations, each in one conformer. The entropy of modes under about 100 cm⁻¹ is damped by Grimme's formula. All the methods share these terms.", "rates": "Transition-state theory from the free reactants over each saddle, with Eckart's tunnelling. That is in series with their meeting, as hard spheres 5 Å across, and with the products' parting, by detailed balance with such a meeting (or for a single product, with its falling apart at kT/h). They're forward rates, in the limit of high pressure, with any complex in a steady state. An error of 10 kJ/mol changes one eightfold at 300 °C. The shared entropies' error can be tenfold too, and isn't in the spread."}, "known_errors": ["Against measurements on small molecules, ωB97M-V missed three of our five marks. Its reaction enthalpies are off by 7 kJ/mol on average (8%) in 27 cases with no transition metal, which passed, and by 20 (24%) in 14 with one, which missed. Its 16 rates of abstraction are off threefold on average, which passed. Its 12 other rates are off twentyfold, and their changes between like cases by 106%, which missed. The worst are its only two of transition metals: Ti(NMe2)4 with NH3 is ten million times too slow, for no known reason, and Fe(CO)4 with H2, which changes spin, 20,000 times too fast. Its 20 activation energies are off by 7 kJ/mol (42%), which missed. In that order CCSD(T), which lacks that Ti case, is off by 6%, 16%, elevenfold, eightfold and 21%. Four more cases have no calculated rate. Nearly all the rates are of silanes and germanes, and none is of Mo, W, Ru, Rh or Ir, nor of an exchange between centres, a silylation, an addition to an oxo or a transfer of O.", "In 47 random cases with a rate, most of them small, a separate search from other random starts gave one over ten times higher in 1 (2%), by 300,000 times, and over ten times lower in 2.", "DFT refines only the potential's lowest saddle for a stage, unless that fails. "], "molecules": {"W(OH)3Cl2": {"spin": "doublet", "reacting_bonds": ["W–Cl 2.28 Å, order 1.09"], "charges_e": ["W +0.72"], "dipole_D": 2.52, "symmetry_number": 1}, "H2O": {"spin": "singlet", "reacting_bonds": ["H–O 0.96 Å, order 1.00"], "dipole_D": 2.05, "symmetry_number": 2}, "W(OH)4Cl": {"spin": "doublet", "reacting_bonds": ["W–O 1.89 Å, order 1.18"], "charges_e": ["W +0.77"], "dipole_D": 0.44, "symmetry_number": 1}, "HCl": {"spin": "singlet", "reacting_bonds": ["H–Cl 1.28 Å, order 0.99"], "dipole_D": 1.26, "symmetry_number": 1}}, "reaction_enthalpy_at_298_K_kJ_mol": {"ωB97M-V": 9.9, "PW6B95-D3(BJ)": 16.3, "PBE0-D3(BJ)": 17.2, "r²SCAN-D4": 13.8, "CCSD(T)": 11.3, "range": "7.3 kJ/mol, 53% of their mean size", "signs": "agree"}, "of_which_zero_point_kJ_mol": -4.4, "reaction_entropy_at_298_K_J_mol_K": -9.3, "ωB97M-V_reaction_free_energy_at_1_bar_kJ_mol": {"100 °C": 13.2, "200 °C": 13.7, "300 °C": 14.2, "400 °C": 14.5}, "paths": [{"whole_spin": "doublet", "tries": 348, "path": "The lowest found. A lower one may exist.", "stages": [{"saddle_between": "the reactants' complex and the products' complex, by descents in DFT", "imaginary_mode_cm-1": "711i", "enthalpy_over_the_free_reactants_at_298_K_kJ_mol": {"ωB97M-V": 10.2, "PW6B95-D3(BJ)": 15.3, "PBE0-D3(BJ)": 9.6, "r²SCAN-D4": 0.6, "CCSD(T)": 14.8, "range": "14.7 kJ/mol, 146% of their mean size", "signs": "too near zero to tell"}, "of_which_zero_point_kJ_mol": -6.0, "entropy_at_298_K_J_mol_K": -149.4, "parting": ["W–Cl 2.74 Å, order 0.39", "H–O 1.34 Å, order 0.27"], "forming": ["W–O 2.00 Å, order 0.78", "H–Cl 1.46 Å, order 0.65"], "charge_on_the_first_reactants_atoms_e": -0.06, "spin_on_them": 0.96, "structure_Å": "W 0.00 0.00 0.00; Cl 0.95 -1.56 -1.53; Cl 1.77 2.03 0.49; O -1.59 -0.99 0.13; H -1.63 -1.80 -0.39; O 1.06 -0.83 1.28; H 1.97 -1.15 1.18; O -0.33 1.05 -1.50; H 0.23 1.17 -2.27; O -0.67 1.39 1.27; H 0.48 2.07 1.17; H -1.49 1.43 1.76"}], "lowest_complexes_found": [{"what": "the reactants' complex", "enthalpy_over_the_free_reactants_at_298_K_kJ_mol": {"ωB97M-V": -62.3, "PW6B95-D3(BJ)": -57.0, "PBE0-D3(BJ)": -56.9, "r²SCAN-D4": -62.0, "range": "5.4 kJ/mol, 9% of their mean size", "signs": "agree"}, "entropy_at_298_K_J_mol_K": -138.6, "parting": ["W–Cl 2.32 Å, order 1.02", "H–O 0.97 Å, order 0.95"], "forming": ["W–O 2.34 Å, order 0.32", "H–Cl 2.87 Å, order 0.00"], "charge_on_the_first_reactants_atoms_e": -0.21, "spin_on_them": 0.98}]}], "rates": {"°C": [100, 200, 300, 400], "log10_rate_constant_cm3_per_molecule_and_s": {"ωB97M-V": [-15.6, -15.1, -14.8, -14.5], "PW6B95-D3(BJ)": [-16.3, -15.7, -15.3, -15.0], "PBE0-D3(BJ)": [-15.6, -15.1, -14.8, -14.5], "r²SCAN-D4": [-14.3, -14.1, -14.0, -13.8], "CCSD(T)": [-16.2, -15.6, -15.2, -14.9], "range": [2.0, 1.6, 1.3, 1.2]}, "ωB97M-V_log10_chance_per_collision": [-6.3, -5.9, -5.6, -5.4], "ωB97M-V_limited_at_300_°C_by": "a saddle", "ωB97M-V_tunnelling_factor_at_the_highest_saddle": [1.3, 1.2, 1.1, 1.1]}, "doubts": ["An open 5d shell has strong spin–orbit coupling, which is left out, and can move these energies by tens of kJ/mol.", "Some of these results are doubtful; see the notes after them."], "notes_on_the_results": {"doubts": ["The doublet saddle has a second imaginary mode, of 107i cm⁻¹, which is counted as real. A lower structure may lie near."]}, "run_times": ["search over shapes, conformers and spins, with the learned potential OrbMol-v2, 4 runs (2 to 10 atoms): 10 to 70 s each on 4 vCPUs (AMD EPYC, Intel Xeon).", "ωB97X-D3(BJ) relaxations and vibrations, and single points in four functionals, in PySCF, 2 runs (9 to 10 atoms): 1,287 to 1,392 s each on 8 vCPUs (AMD EPYC, Intel Xeon).", "ωB97X-D3(BJ) relaxations and vibrations, and single points in four functionals, in PySCF, 2 runs (2 to 3 atoms): 8 to 18 s each on 4 vCPUs (AMD EPYC).", "search for a reaction's path, with the learned potential OrbMol-v2, 2 runs (12 atoms): 286 to 674 s each on 16 vCPUs (AMD EPYC, Intel Xeon).", "ωB97X-D3(BJ) saddle search and vibrations, and single points in four functionals, in PySCF (12 atoms): 4,000 s on 8 vCPUs (AMD EPYC).", "ωB97X-D3(BJ) relaxation of a complex, its vibrations, and single points in four functionals, in PySCF (12 atoms): 1,858 s on 8 vCPUs (AMD EPYC).", "CCSD(T) in a triple-zeta basis, and MP2 in that and a quadruple-zeta one, in PySCF (12 atoms): 7,264 s on 32 vCPUs (AMD EPYC).", "CCSD(T) in a triple-zeta basis, and MP2 in that and a quadruple-zeta one, in PySCF, 2 runs (9 to 10 atoms): 5,073 to 5,466 s each on 16 vCPUs (AMD EPYC, Intel Xeon).", "CCSD(T) in a triple-zeta basis, and MP2 in that and a quadruple-zeta one, in PySCF, 2 runs (2 to 3 atoms): 4 to 5 s each on 4 vCPUs (AMD EPYC)."]}